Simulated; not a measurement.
{"formula": "Bi3IrO7", "space_group": "P-1", "property": "dielectric response", "method": {"name": "PBEsol+U (U = 2.5 eV on Ir) perturbation theory, at 0 K", "program": "dft", "known_error": "In our tests of PBEsol on magnetic insulators, nearly all with a U, the electronic permittivity was typically 17% above the measured one (17 crystals, whose mean errors ran from 5 to 40%), and the static one typically 15% off, mostly too high, and at worst by about 43% (19, many measured at room temperature), but no tested crystal had a moment on a 4d or 5d metal."}, "notes": ["HSE06, or a U, can also open a gap in a crystal that is really a metal, and an insulator's response then doesn't apply to it.", "The remaining notes are on the crystal's structure and ground state.", "The ground state's band edges weren't searched for again with spin–orbit coupling, so its gap with that may be too wide. The ground state's two gaps alone don't show whether spin–orbit coupling has inverted the bands.", "Without a U, r²SCAN can turn an insulating oxide or halide with moments into a metal.", "The magnetic orders were compared without spin–orbit coupling, which is strong on Ir, and can change which is lowest.", "r²SCAN can give a metal moments that are too large, or that the real one lacks, and can choose the wrong order."], "caution": "Some of these results are doubtful; see the notes after them.", "values": {"static_permittivity": null, "electronic_permittivity": null, "ionic_permittivity": null, "refractive_index": null, "principal_refractive_indices": null, "birefringence": null, "reflectance_below_the_gap": null, "electronic_polarisability_Å3_per_formula_unit": null, "static_permittivity_tensor": null, "electronic_permittivity_tensor": null, "born_charges_e": null, "infrared_active_frequencies_cm-1": null, "permittivity_that_each_adds": null, "other_optical_frequencies_cm-1": null, "highest_polar_longitudinal_frequency_cm-1": null}, "structure": {"cell": {"a": 6.477, "b": 7.038, "c": 7.475, "alpha": 74.51, "beta": 89.76, "gamma": 76.76}, "sites": [["Bi", "2i", 0.2409, 0.5589, 0.3595], ["Bi", "2i", 0.2655, 0.5009, 0.873], ["Bi", "2i", 0.4729, 0.0064, 0.2543], ["Ir", "1a", 0, 0, 0], ["Ir", "1b", 0, 0, 0.5], ["O", "2i", 0.0941, 0.923, 0.2691], ["O", "2i", 0.116, 0.7062, 0.6064], ["O", "2i", 0.1256, 0.7059, 0.0434], ["O", "2i", 0.2748, 0.0586, 0.9531], ["O", "2i", 0.2777, 0.0552, 0.5161], ["O", "2i", 0.4691, 0.3621, 0.175], ["O", "2i", 0.4762, 0.3376, 0.652]], "relaxed_in": "r²SCAN", "starting_structure": "a guess, made by putting other elements into another crystal's structure, and relaxing or resizing it with learned potentials"}, "ground_state": {"method": "r²SCAN", "program": "dft", "energy_above_hull_meV_per_atom": 0, "magnetic_order": "antiferromagnetic"}, "notes_on_the_results": {"notes": ["No permittivity is given. In r²SCAN the gap is under 0.3 eV, so the crystal was relaxed again in PBEsol+U, with a U of 2.5 eV on Ir. These results are for that crystal, and the structure that is given is the one from which it began. The new cell is 2.5% smaller. In PBEsol+U the crystal has no gap, so it screens a steady field completely.", "The crystal has no gap in r²SCAN, and a separate run found one of 0.60 eV in HSE06. Spin–orbit coupling, which is left out, may narrow or close this gap. In our tests on 266 insulators with bismuth, it took 0.45 eV off the gap in the median, and up to 1.7."]}, "run_times": {"this_property": ["PBEsol+U single point, 6 runs (44 atoms, spin-polarised): from 9 s (18 k-points) to 77 s (168 k-points) on 16 vCPUs, summing to 2.6 min.", "PBEsol+U search for the lowest filling of the orbitals (44 atoms, 4 k-points, spin-polarised, light settings): 44 s on 4 vCPUs (AMD EPYC).", "PBEsol+U relaxation (44 atoms, 80 k-points, spin-polarised, 7 steps): 2.6 min on 16 vCPUs (Intel Xeon).", "PBEsol+U single point with band energies (44 atoms, 168 k-points, bands at 234 k-points, spin-polarised): 4.3 min on 16 vCPUs (Intel Xeon).", "Together these used 2.6 vCPU-hours."]}}